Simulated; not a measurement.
{"material": "Pnma NdScO₃(001) on P2₁/m TiS₃(10-1)", "family": "junctions of semiconductors and insulators", "design": {"substrate": "TiS3", "film": "NdScO3", "fit": 1}, "method": "One abrupt interface between two stoichiometric slabs in vacuum, at 0 K, with the film strained to the substrate. Indices are on the axes of each space group's standard setting. Each crystal was relaxed beforehand in r²SCAN+rVV10 in VASP. The learned potential PET-MAD ranked its faces and endings, and with D3 chose the arrangement, and but for magnetic metals and some other magnets set the film's thinning and inner displacements and each slab's far face, which DFT holds as they are. r²SCAN+rVV10 in our DFT code (PAW, 480 eV, dipole correction) relaxed up to 6 Å on each side of the interface, and the same atoms of each slab alone, for up to three pairs of endings. The values are those of the pair with the highest work of separation less the cost of its two cuts, which is the potential's less what the bare slabs gain in DFT. Band edges are those of the unstrained bulk crystals in HSE06, plus any spin–orbit shift from r²SCAN in VASP, lined up by the atoms' potentials in each slab's middle, and followed to the interface along any field there.", "check_against_measurements": {"summary": "The valence offsets were compared with published measurements on 103 pairs, whatever face was measured, and the conduction offsets on 40, many of them derived from measured gaps. They were 0.91 and 0.93 eV off (root mean square). Half of the valence offsets were within 0.38 eV, but 19 missed by over 1 eV, and the worst by 3.9 eV. Sorted afterwards, those with a face that is said to be made neutral by a partly filled plane, or with a warning of a field, did no better than predicting no change, and those with a gap of over 6 eV were about 1.2 eV off. The work and the dipole are unchecked. About a fifth of the library was added after this comparison: most of its magnets, ordered alloys and semimetals, every crystal of over 24 atoms, and those with Pr, Nd or a noble gas.", "properties": {"valence offset": {"bar": "missed, with a mean error in a change of 0.92 eV, against a bar of 0.35 and 1.76 for predicting no change", "least_change_taken_as_resolved": "0.95 eV"}, "conduction offset": {"bar": "missed, with a mean error in a change of 0.70 eV, against a bar of 0.35 and 1.42 for predicting no change", "least_change_taken_as_resolved": "0.95 eV"}}}, "warnings": ["The 4f electrons of Nd are held in the core, as for a trivalent atom, by pslibrary's PAW files with an added f projector that was set by agreement with VASP.", "In real NdScO₃, 4f levels can lie inside this gap, which may then be narrower by half an eV or more, and neither code has them.", "Nothing tests how far the two crystals would react in time, or whether this interface could be grown. Other faces, endings or oxygen contents can give very different values."], "substrate": {"formula": "TiS3", "space_group": "P2_1/m", "lattice_lengths_A": [4.988, 3.403, 8.81], "face": "(10-1)", "cells_in_the_ending": 1, "outer_planes_before_relaxing": "S, S₂ at 0.4 Å, Ti at 0.7 Å, Ti at 1.9 Å", "on_the_relaxed_bare_face": "each element's outermost atom lies at a depth of 0.0 Å for S and 0.8 Å for Ti", "hse06_gap_eV": 1.09, "r2scan_rvv10_gap_without_spin_orbit_coupling_eV": 0.49, "spin_orbit_coupling_included": false, "bare_ionisation_energy_eV": 5.72, "bare_electron_affinity_eV": 4.63}, "film": {"formula": "NdScO3", "space_group": "Pnma", "lattice_lengths_A": [5.796, 8.004, 5.571], "face": "(001)", "cells_in_the_ending": 1, "outer_planes_before_relaxing": "O₂, O at 0.5 Å, Nd₂Sc₂ at 1.1 Å, O at 1.7 Å", "on_the_relaxed_bare_face": "each element's outermost atom lies at a depth of 0.0 Å for O, 0.7 Å for Nd and 0.9 Å for Sc", "note": "The lattice lengths are the unstrained crystal's, and the bare levels the strained film's.", "hse06_gap_eV": 6.12, "r2scan_rvv10_gap_without_spin_orbit_coupling_eV": 4.91, "spin_orbit_coupling_included": true, "bare_ionisation_energy_eV": 6.48, "bare_electron_affinity_eV": 0.36}, "fit": "2 cells of NdScO₃(001) on 3 of TiS₃(10-1), with [1-10] along [111], in 97.5 Å² and 260 atoms; the film is strained by +3.9% and +1.1% in the plane and −2.0% along its normal", "values": {"valence_offset_eV": -1.83, "conduction_offset_eV": 3.2, "work_of_separation_J_per_m2": 0.85, "shortest_distance_across_A": 1.81, "interface_dipole_eV": -1.07, "alignment": "straddling (type I), with the lower conduction edge in TiS₃ and the higher valence edge in TiS₃"}, "standard_errors": {}, "definitions": {"valence_offset_eV": "The film's valence edge less the substrate's.", "conduction_offset_eV": "The film's conduction edge less the substrate's.", "work_of_separation_J_per_m2": "The energy to part the interface into two relaxed slabs, with the film still strained.", "shortest_distance_across_A": "The shortest distance between an atom of the substrate and one of the film.", "interface_dipole_eV": "How far joining raises the film's levels against the substrate's, from where a common vacuum level puts them."}, "search": ["the learned potential PET-MAD, with D3's dispersion, relaxed 32 placings, and has a work of separation of 0.96 J/m² for this one", "TiS₃ ends, before relaxing and in one cell of its face, in S, S₂ at 0.4 Å, Ti at 0.7 Å, Ti at 1.9 Å", "NdScO₃ ends, before relaxing and in one cell of its face, in O₂, O at 0.5 Å, Nd₂Sc₂ at 1.1 Å, O at 1.7 Å", "the potential has no spin, and was given La in place of Nd"], "other_endings": [], "bonding": "shortest distance across 1.81 Å (O–Ti, the film's atom first); contacts within 1.17 times their covalent radii and 0.7 Å of both atoms' shortest: O–Ti 2.1 per nm² at 1.81–1.92 Å, Sc–S 3.1 per nm² at 2.77–2.83 Å, Nd–S 5.1 per nm² at 2.88–3.31 Å", "structure": {"cell_A": [[3.403, 9.548, 0.0], [-10.209, 0.0, 0.0], [0.0, 0.0, 56.0]], "symbols": "S S S Ti Ti S S S S S S Ti Ti S S S S S S Ti Ti S S S S S S Ti Ti S S S S S S Ti Ti S S S S S S Ti Ti S S S S S S Ti Ti S S S S S S Ti Ti S S S S S S Ti Ti S S S S S S Ti Ti S S S S S S Ti Ti S S S S S S Ti Ti S S S S S S Ti Ti S S S S S S Ti Ti S S S S S S Ti Ti S S S O O O Nd Sc Sc Nd O O O O O O Nd Sc Sc Nd O O O O O O Nd Sc Sc Nd O O O O O O Nd Sc Sc Nd O O O O O O Nd Sc Sc Nd O O O O O O Nd Sc Sc Nd O O O O O O Nd Sc Sc Nd O O O O O O Nd Sc Sc Nd O O O O O O Nd Sc Sc Nd O O O O O O Nd Sc Sc Nd O O O O O O Nd Sc Sc Nd O O O O O O Nd Sc Sc Nd O O O O O O Nd Sc Sc Nd O O O O O O Nd Sc Sc Nd O O O", "substrate_atoms": 120, "positions_from_the_learned_potential_A": [[-5.95, 6.17, 7.48], [-5.96, 2.99, 7.67], [-4.25, 8.89, 7.81], [-4.25, 4.7, 8.33], [-5.96, 7.97, 9.36], [-5.95, 3.48, 9.66], [-4.25, 0.2, 9.65], [-4.25, 6.39, 10.15], [-5.96, 8.18, 12.02], [-5.96, 4.79, 12.4], [-4.25, 1.44, 12.41], [-4.25, 6.56, 12.74], [-5.96, 0.46, 13.94], [-5.96, 5.58, 14.27], [-4.25, 2.24, 14.28], [-4.25, 8.39, 14.65], [-5.96, 0.65, 16.59], [-5.96, 6.8, 16.96], [-4.25, 3.46, 16.97], [-4.25, 8.57, 17.3], [-5.96, 2.47, 18.5], [-5.96, 7.59, 18.83], [-4.25, 4.25, 18.84], [-4.25, 0.85, 19.22], [-5.96, 2.66, 21.15], [-5.96, 8.81, 21.53], [-4.25, 5.47, 21.54], [-4.25, 1.04, 21.87], [-5.96, 4.49, 23.07], [-5.96, 0.06, 23.4], [-4.25, 6.26, 23.41], [-4.24, 2.84, 23.71], [-5.92, 4.64, 25.61], [-5.96, 1.25, 25.96], [-4.58, 7.36, 26.27], [-4.29, 3.01, 26.19], [-6.04, 6.97, 28.29], [-5.94, 2.11, 27.8], [-4.03, 8.48, 27.89], [-4.22, 5.39, 28.97], [-2.55, 6.17, 7.48], [-2.56, 2.99, 7.67], [-0.85, 8.89, 7.81], [-0.85, 4.7, 8.33], [-2.55, 7.97, 9.36], [-2.55, 3.48, 9.66], [-0.85, 0.2, 9.65], [-0.85, 6.39, 10.15], [-2.55, 8.18, 12.02], [-2.55, 4.79, 12.4], [-0.85, 1.44, 12.41], [-0.85, 6.56, 12.74], [-2.55, 0.46, 13.94], [-2.55, 5.58, 14.27], [-0.85, 2.24, 14.28], [-0.85, 8.39, 14.65], [-2.55, 0.65, 16.59], [-2.55, 6.8, 16.96], [-0.85, 3.46, 16.97], [-0.85, 8.57, 17.3], [-2.55, 2.47, 18.5], [-2.55, 7.59, 18.83], [-0.85, 4.25, 18.84], [-0.85, 0.85, 19.22], [-2.55, 2.66, 21.15], [-2.55, 8.81, 21.53], [-0.85, 5.47, 21.54], [-0.85, 1.04, 21.87], [-2.55, 4.49, 23.07], [-2.55, 0.06, 23.4], [-0.85, 6.26, 23.41], [-0.84, 2.88, 23.79], [-2.6, 4.71, 25.68], [-2.52, 1.29, 26.05], [-0.79, 7.78, 26.85], [-0.87, 3.06, 26.42], [-2.72, 6.41, 27.52], [-2.67, 2.16, 27.9], [-1.08, 7.76, 28.87], [-1.0, 4.77, 28.19], [0.85, 6.17, 7.48], [0.85, 2.99, 7.67], [2.55, 8.89, 7.81], [-7.66, 4.7, 8.33], [0.85, 7.97, 9.36], [0.85, 3.48, 9.66], [-7.66, 0.2, 9.65], [-7.65, 6.39, 10.15], [0.85, 8.18, 12.02], [0.85, 4.79, 12.4], [-7.66, 1.44, 12.41], [-7.66, 6.56, 12.74], [-9.36, 0.46, 13.94], [0.85, 5.58, 14.27], [-7.66, 2.24, 14.28], [2.55, 8.39, 14.65], [-9.36, 0.65, 16.59], [0.85, 6.8, 16.96], [-7.66, 3.46, 16.97], [2.55, 8.57, 17.3], [0.85, 2.47, 18.5], [0.85, 7.59, 18.83], [-7.66, 4.25, 18.84], [-7.66, 0.85, 19.22], [0.85, 2.66, 21.15], [0.85, 8.81, 21.53], [-7.66, 5.47, 21.54], [-7.66, 1.04, 21.87], [0.85, 4.49, 23.07], [-9.36, 0.06, 23.4], [-7.66, 6.26, 23.41], [-7.67, 2.87, 23.77], [0.86, 4.69, 25.79], [-9.34, 1.3, 26.18], [2.46, 7.3, 26.54], [-7.62, 3.09, 26.37], [0.9, 6.23, 28.17], [-9.37, 2.13, 28.05], [2.16, 8.5, 28.17], [-7.36, 4.76, 28.49], [-7.16, 2.53, 48.5], [-0.09, 0.34, 48.52], [-6.31, 5.22, 47.87], [-8.12, 0.56, 47.74], [-1.27, 1.7, 47.59], [-8.05, 4.1, 47.58], [-4.91, 3.25, 47.79], [-3.23, 8.05, 47.42], [-5.41, 1.14, 46.59], [-2.73, 3.03, 46.6], [-7.33, 3.51, 45.85], [-4.35, 5.6, 45.86], [-8.29, 0.84, 45.45], [-3.26, 0.94, 45.05], [-6.47, 9.01, 44.89], [-6.45, 1.85, 44.9], [0.5, 2.8, 44.81], [-4.66, 2.9, 44.39], [-5.84, 0.16, 43.79], [-5.09, 7.9, 43.78], [-7.48, 2.53, 43.17], [0.06, 0.78, 43.23], [-6.34, 5.25, 42.71], [-7.97, 0.4, 42.24], [-1.37, 1.85, 42.13], [-8.18, 4.24, 42.13], [-5.0, 3.3, 42.02], [-3.22, 8.0, 41.55], [-5.49, 1.18, 41.09], [-2.81, 2.93, 41.03], [-7.19, 3.57, 40.44], [-4.51, 5.32, 40.5], [-8.33, 0.84, 39.98], [-3.29, 0.92, 39.51], [-6.48, 9.01, 39.4], [-6.48, 1.86, 39.4], [0.54, 2.79, 39.29], [-4.64, 2.86, 38.82], [-5.77, 0.15, 38.36], [-5.05, 7.94, 38.3], [-7.48, 2.53, 37.71], [0.06, 0.78, 37.77], [-6.34, 5.25, 37.25], [-7.97, 0.4, 36.78], [-1.37, 1.85, 36.67], [-8.18, 4.24, 36.67], [-5.0, 3.3, 36.56], [-3.22, 8.0, 36.09], [-5.49, 1.18, 35.63], [-2.81, 2.93, 35.57], [-7.17, 3.51, 34.99], [-4.45, 5.33, 35.06], [-8.29, 0.78, 34.39], [-3.24, 0.9, 34.0], [-6.46, 9.0, 33.9], [-6.48, 1.84, 33.86], [0.57, 2.83, 33.75], [-4.66, 2.88, 33.34], [-5.5, 0.18, 33.09], [-5.29, 7.54, 33.0], [-7.6, 2.54, 32.16], [-0.0, 0.47, 32.01], [-6.34, 5.17, 31.63], [-8.08, 0.6, 30.75], [-1.44, 1.97, 31.24], [-8.26, 4.36, 31.13], [-4.88, 3.21, 31.0], [-3.39, 8.2, 31.15], [-5.84, 1.19, 30.46], [-2.67, 3.28, 30.46], [-0.35, 7.3, 48.5], [-3.5, 5.11, 48.52], [-2.91, 0.44, 47.87], [-1.31, 5.33, 47.74], [-4.68, 6.47, 47.59], [-1.25, 8.87, 47.58], [1.9, 8.02, 47.79], [0.18, 3.28, 47.42], [1.4, 5.92, 46.59], [-6.13, 7.81, 46.6], [-0.52, 8.28, 45.85], [-0.95, 0.82, 45.86], [-1.48, 5.62, 45.45], [-6.66, 5.71, 45.05], [-3.06, 4.24, 44.89], [0.35, 6.62, 44.9], [-2.91, 7.58, 44.81], [2.15, 7.68, 44.39], [0.96, 4.94, 43.79], [-1.69, 3.12, 43.78], [-0.67, 7.31, 43.17], [-3.35, 5.55, 43.23], [-2.93, 0.48, 42.71], [-1.16, 5.18, 42.24], [-4.78, 6.63, 42.13], [-1.38, 9.02, 42.13], [1.81, 8.08, 42.02], [0.18, 3.23, 41.55], [1.32, 5.95, 41.09], [-6.21, 7.7, 41.03], [-0.38, 8.34, 40.44], [-1.1, 0.55, 40.5], [-1.52, 5.61, 39.98], [-6.7, 5.69, 39.51], [-3.08, 4.24, 39.4], [0.32, 6.63, 39.4], [-2.86, 7.57, 39.29], [2.17, 7.64, 38.82], [1.03, 4.92, 38.36], [-1.64, 3.17, 38.3], [-0.67, 7.31, 37.71], [-3.35, 5.55, 37.77], [-2.93, 0.48, 37.25], [-1.16, 5.18, 36.78], [-4.78, 6.63, 36.67], [-1.38, 9.02, 36.67], [1.81, 8.08, 36.56], [0.18, 3.23, 36.09], [1.32, 5.95, 35.63], [-6.21, 7.7, 35.57], [-0.31, 8.3, 35.04], [-1.03, 0.59, 35.04], [-1.5, 5.58, 34.43], [-6.67, 5.67, 33.98], [-3.08, 4.22, 33.92], [0.27, 6.63, 33.91], [-2.93, 7.58, 33.76], [2.08, 7.69, 33.42], [1.18, 5.04, 32.87], [-1.72, 2.82, 33.02], [-0.7, 7.35, 32.16], [-3.37, 5.47, 32.26], [-2.92, 0.42, 31.49], [-1.31, 5.22, 30.98], [-4.8, 6.65, 31.28], [-1.53, 9.16, 31.26], [1.85, 8.01, 31.19], [0.19, 3.26, 30.97], [1.02, 6.03, 30.13], [-6.09, 7.65, 30.04]], "relaxed_positions_A": [[-5.95, 6.17, 7.48], [-5.96, 2.99, 7.67], [-4.25, 8.89, 7.81], [-4.25, 4.7, 8.33], [-5.96, 7.97, 9.36], [-5.95, 3.48, 9.66], [-4.25, 0.2, 9.65], [-4.25, 6.39, 10.15], [-5.96, 8.18, 12.02], [-5.96, 4.79, 12.4], [-4.25, 1.44, 12.41], [-4.25, 6.56, 12.74], [-5.96, 0.46, 13.94], [-5.96, 5.58, 14.27], [-4.25, 2.24, 14.28], [-4.25, 8.39, 14.65], [-5.96, 0.65, 16.59], [-5.96, 6.8, 16.96], [-4.25, 3.46, 16.97], [-4.25, 8.57, 17.3], [-5.96, 2.47, 18.5], [-5.96, 7.59, 18.83], [-4.25, 4.25, 18.84], [-4.25, 0.85, 19.22], [-5.96, 2.66, 21.15], [-5.96, 8.81, 21.53], [-4.25, 5.47, 21.54], [-4.25, 1.04, 21.87], [-5.96, 4.49, 23.07], [-5.96, 0.06, 23.4], [-4.25, 6.26, 23.41], [-4.24, 2.84, 23.73], [-5.93, 4.63, 25.62], [-5.95, 1.23, 25.98], [-4.46, 7.47, 26.23], [-4.28, 3.02, 26.24], [-6.0, 6.83, 28.28], [-5.93, 2.09, 27.82], [-4.08, 8.39, 28.03], [-4.26, 5.22, 28.84], [-2.55, 6.17, 7.48], [-2.56, 2.99, 7.67], [-0.85, 8.89, 7.81], [-0.85, 4.7, 8.33], [-2.55, 7.97, 9.36], [-2.55, 3.48, 9.66], [-0.85, 0.2, 9.65], [-0.85, 6.39, 10.15], [-2.55, 8.18, 12.02], [-2.55, 4.79, 12.4], [-0.85, 1.44, 12.41], [-0.85, 6.56, 12.74], [-2.55, 0.46, 13.94], [-2.55, 5.58, 14.27], [-0.85, 2.24, 14.28], [-0.85, 8.39, 14.65], [-2.55, 0.65, 16.59], [-2.55, 6.8, 16.96], [-0.85, 3.46, 16.97], [-0.85, 8.57, 17.3], [-2.55, 2.47, 18.5], [-2.55, 7.59, 18.83], [-0.85, 4.25, 18.84], [-0.85, 0.85, 19.22], [-2.55, 2.66, 21.15], [-2.55, 8.81, 21.53], [-0.85, 5.47, 21.54], [-0.85, 1.04, 21.87], [-2.55, 4.49, 23.07], [-2.55, 0.06, 23.4], [-0.85, 6.26, 23.41], [-0.84, 2.87, 23.79], [-2.57, 4.7, 25.67], [-2.53, 1.3, 26.06], [-0.82, 7.77, 26.83], [-0.87, 3.04, 26.44], [-2.71, 6.37, 27.53], [-2.64, 2.13, 27.94], [-1.1, 7.74, 28.86], [-1.01, 4.75, 28.25], [0.85, 6.17, 7.48], [0.85, 2.99, 7.67], [2.55, 8.89, 7.81], [-7.66, 4.7, 8.33], [0.85, 7.97, 9.36], [0.85, 3.48, 9.66], [-7.66, 0.2, 9.65], [-7.65, 6.39, 10.15], [0.85, 8.18, 12.02], [0.85, 4.79, 12.4], [-7.66, 1.44, 12.41], [-7.66, 6.56, 12.74], [-9.36, 0.46, 13.94], [0.85, 5.58, 14.27], [-7.66, 2.24, 14.28], [2.55, 8.39, 14.65], [-9.36, 0.65, 16.59], [0.85, 6.8, 16.96], [-7.66, 3.46, 16.97], [2.55, 8.57, 17.3], [0.85, 2.47, 18.5], [0.85, 7.59, 18.83], [-7.66, 4.25, 18.84], [-7.66, 0.85, 19.22], [0.85, 2.66, 21.15], [0.85, 8.81, 21.53], [-7.66, 5.47, 21.54], [-7.66, 1.04, 21.87], [0.85, 4.49, 23.07], [-9.36, 0.06, 23.4], [-7.66, 6.26, 23.41], [-7.68, 2.86, 23.77], [0.85, 4.68, 25.8], [-9.33, 1.26, 26.18], [2.51, 7.28, 26.63], [-7.62, 3.06, 26.38], [0.88, 6.22, 28.21], [-9.36, 2.08, 28.07], [1.99, 8.57, 28.14], [-7.39, 4.67, 28.46], [-7.07, 2.51, 48.37], [0.0, 0.32, 48.39], [-6.22, 5.2, 47.74], [-8.02, 0.54, 47.61], [-1.18, 1.68, 47.46], [-7.96, 4.08, 47.45], [-4.82, 3.23, 47.66], [-3.13, 8.03, 47.29], [-5.31, 1.12, 46.46], [-2.64, 3.01, 46.47], [-7.23, 3.49, 45.72], [-4.26, 5.58, 45.73], [-8.19, 0.82, 45.32], [-3.16, 0.92, 44.92], [-6.37, 8.99, 44.76], [-6.36, 1.83, 44.77], [0.59, 2.78, 44.68], [-4.56, 2.88, 44.26], [-5.75, 0.14, 43.67], [-5.0, 7.87, 43.65], [-7.38, 2.51, 43.05], [0.15, 0.76, 43.1], [-6.24, 5.23, 42.58], [-7.87, 0.38, 42.11], [-1.28, 1.83, 42.0], [-8.09, 4.22, 42.0], [-4.9, 3.28, 41.89], [-3.13, 7.98, 41.42], [-5.39, 1.16, 40.96], [-2.72, 2.91, 40.91], [-7.09, 3.54, 40.31], [-4.41, 5.3, 40.37], [-8.23, 0.82, 39.85], [-3.2, 0.9, 39.38], [-6.39, 8.99, 39.27], [-6.39, 1.83, 39.27], [0.64, 2.77, 39.16], [-4.54, 2.84, 38.69], [-5.68, 0.13, 38.23], [-4.95, 7.92, 38.17], [-7.38, 2.51, 37.58], [0.15, 0.76, 37.64], [-6.24, 5.23, 37.12], [-7.87, 0.38, 36.65], [-1.28, 1.83, 36.54], [-8.09, 4.22, 36.54], [-4.9, 3.28, 36.43], [-3.13, 7.98, 35.96], [-5.39, 1.16, 35.5], [-2.72, 2.91, 35.44], [-7.06, 3.5, 34.87], [-4.4, 5.27, 34.94], [-8.21, 0.76, 34.31], [-3.17, 0.91, 33.93], [-6.36, 8.94, 33.79], [-6.37, 1.8, 33.78], [0.7, 2.75, 33.69], [-4.52, 2.82, 33.25], [-5.4, 0.11, 33.05], [-5.15, 7.44, 32.98], [-7.53, 2.52, 32.13], [0.1, 0.36, 31.86], [-6.23, 5.08, 31.65], [-8.0, 0.74, 30.69], [-1.32, 1.91, 31.17], [-8.13, 4.3, 31.11], [-4.74, 3.23, 31.01], [-3.43, 8.3, 31.07], [-5.72, 1.26, 30.47], [-2.54, 3.23, 30.4], [-0.26, 7.28, 48.37], [-3.4, 5.09, 48.39], [-2.82, 0.42, 47.74], [-1.22, 5.31, 47.61], [-4.58, 6.45, 47.46], [-1.15, 8.85, 47.45], [1.99, 8.0, 47.66], [0.27, 3.26, 47.29], [1.49, 5.9, 46.46], [-6.04, 7.78, 46.47], [-0.43, 8.26, 45.72], [-0.85, 0.8, 45.73], [-1.39, 5.6, 45.32], [-6.56, 5.69, 44.92], [-2.97, 4.22, 44.76], [0.45, 6.6, 44.77], [-2.81, 7.56, 44.68], [2.25, 7.66, 44.26], [1.06, 4.91, 43.67], [-1.59, 3.1, 43.65], [-0.58, 7.29, 43.05], [-3.25, 5.53, 43.1], [-2.84, 0.46, 42.58], [-1.07, 5.16, 42.11], [-4.68, 6.61, 42.0], [-1.28, 9.0, 42.0], [1.9, 8.06, 41.89], [0.28, 3.21, 41.42], [1.41, 5.93, 40.96], [-6.12, 7.68, 40.91], [-0.29, 8.32, 40.31], [-1.01, 0.53, 40.37], [-1.43, 5.59, 39.85], [-6.6, 5.67, 39.38], [-2.98, 4.22, 39.27], [0.42, 6.61, 39.27], [-2.76, 7.54, 39.16], [2.26, 7.62, 38.69], [1.13, 4.9, 38.23], [-1.55, 3.14, 38.17], [-0.58, 7.29, 37.58], [-3.25, 5.53, 37.64], [-2.84, 0.46, 37.12], [-1.07, 5.16, 36.65], [-4.68, 6.61, 36.54], [-1.28, 9.0, 36.54], [1.9, 8.06, 36.43], [0.28, 3.21, 35.96], [1.41, 5.93, 35.5], [-6.12, 7.68, 35.44], [-0.16, 8.31, 34.92], [-0.95, 0.56, 34.87], [-1.45, 5.62, 34.38], [-6.59, 5.68, 33.94], [-2.99, 4.21, 33.85], [0.35, 6.62, 33.83], [-2.82, 7.54, 33.66], [2.21, 7.58, 33.29], [1.09, 4.94, 32.74], [-1.53, 2.91, 32.89], [-0.65, 7.31, 32.07], [-3.23, 5.46, 32.14], [-2.84, 0.41, 31.51], [-1.08, 5.06, 31.11], [-4.71, 6.63, 31.25], [-1.49, 9.18, 31.21], [1.87, 8.02, 31.13], [0.38, 3.09, 30.82], [1.08, 6.01, 30.11], [-6.2, 7.37, 30.0]], "largest_force_eV_per_A": 0.074}, "run_times": ["structure search with the learned potential PET-MAD and D3 (260 atoms): 629 s on 16 vCPUs (AMD EPYC).", "r²SCAN+rVV10 potentials and edges of a bulk crystal in our DFT code, 2 runs (8 to 20 atoms): 4 to 8 s each on 16 vCPUs (AMD EPYC).", "HSE06 band edges of a bulk crystal in our DFT code (8 atoms): 6 s on 16 vCPUs (AMD EPYC).", "HSE06 band edges of a bulk crystal in our DFT code (20 atoms): 75 s on 60 vCPUs (AMD EPYC).", "r²SCAN+rVV10 relaxation of a slab in our DFT code, 3 runs (120 to 260 atoms): 52 to 3,125 s each on 16 vCPUs (AMD EPYC, Intel Xeon).", "r²SCAN+rVV10 single point of a slab in our DFT code, 3 runs (120 to 260 atoms): 20 to 426 s each on 16 vCPUs (AMD EPYC)."]}